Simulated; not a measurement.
{"series": "Pairs of Al on a site of Hf with a defect on a site of O in polar Hf0.5Zr0.5O2 with its cations ordered, at the charge -2", "what_changes": "the partner", "about": "These values are gathered from the members' own records, and the series may have further members that aren't given here. A pair of members is compared in the methods that have both. The methods disagree on it if two put it in opposite orders, each by more than any stated margin, and it's otherwise too close to tell if one is within that margin. Signs are counted likewise. A percentage is null where the mean size is within the margin. Agreement between methods doesn't show that they're right.", "quantities": [{"quantity": "the relaxation volume with the Fermi level tied to the valence band's edge, in Å³", "methods_and_checks": ["Plane-wave PAW DFT, from supercells' stresses, with each method on its own lattice. Against measurements, and as a share of their mean size, HSE06 missed the volumes of 12 dopants in Si, Ge, GaAs and diamond by 20% on average, the pressure shifts of 16 levels in Si, Ge, GaAs and InP by 19%, and the traceless dipoles of 6 defects in Si and diamond by 26%, with every clear sign right. Most of those levels' shifts are largely the band's own. No other host was checked, and so no oxide or nitride."], "members": [{"member": "F on a site of O", "HSE06": 3.5, "DD-r²SCAN": 3.4, "r²SCAN": 3.7}, {"member": "N on a site of O", "note": "In the search this pair lay above its separated parts at every Fermi level, so it isn't bound, and would last only while they can't move.", "HSE06": 0.3, "DD-r²SCAN": 0.6, "r²SCAN": 0.6}], "agreement": {"margin": 0.7, "all methods": {"on_each_member's_sign": {"agree": 1, "disagree": 0, "too_close_to_tell": 1}, "on_each_pair's_order": {"agree": 1, "disagree": 0}}, "DD-r²SCAN against HSE06": {"on_each_member's_sign": {"agree": 1, "disagree": 0, "too_close_to_tell": 1}, "on_each_pair's_order": {"agree": 1, "disagree": 0}, "mean_difference": 0.1, "mean_absolute_difference_as_percent_of_the_mean_size": 10.5, "mean_absolute_difference_in_changes_between_members_as_percent_of_their_mean_size": 12.5}, "r²SCAN against HSE06": {"on_each_member's_sign": {"agree": 1, "disagree": 0, "too_close_to_tell": 1}, "on_each_pair's_order": {"agree": 1, "disagree": 0}, "mean_difference": 0.25, "mean_absolute_difference_as_percent_of_the_mean_size": 13.2, "mean_absolute_difference_in_changes_between_members_as_percent_of_their_mean_size": 3.1}}}]}